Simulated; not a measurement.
{"series": "Adsorption of the hydrides of C, N, O and F on aminated monoclinic HfO₂(001), with 3.8 bridging NH₂ and 3.8 bridging OH per nm², beyond DFT", "what_changes": "the element", "about": "These values are gathered from the members' own records, and the series may have further members that aren't given here. A pair of members is compared in the methods that have both. The methods disagree on it if two put it in opposite orders, each by more than any stated margin, and it's otherwise too close to tell if one is within that margin. Signs are counted likewise. A percentage is null where the mean size is within the margin. Agreement between methods doesn't show that they're right.", "quantities": [{"quantity": "adsorption energy, in eV", "methods_and_checks": ["Plane-wave PAW DFT, with one adsorbate in a periodic slab's cell. A learned potential proposed the poses, r²SCAN+rVV10 relaxed the best, and the other functionals took its lowest structure, which they relaxed again on metals and left as it was elsewhere, so another form may be lower in them. Each value is for the lowest structure found in which the adsorbate stays whole, counted from the clean slab and the free adsorbate, and is negative for binding. A member that reacted in every start, or in effect in its lowest structure, is missing. Reactions weren't searched for and no barrier was calculated, so a member with no remark on a lower product may be only metastable too. Members can also differ in their cell, as each one's coverage shows, and unlike surfaces in their slab's thickness and in how fully they're ended. The methods beyond DFT are single points on r²SCAN+rVV10's structures. The RPA takes the whole slab and PBEsol's orbitals, and rSE adds renormalised single excitations. A CCSD(T)-corrected value is RPA+rSE's on the slab, or failing that r²SCAN+rVV10's, plus CCSD(T)'s difference from it on a capped cluster."], "members": [{"member": "NH3", "note": "0.9 per nm²; N bonded to the surface's Hf at 2.42 Å, hydrogen-bonded; counted from a metastable form of the clean slab; in r²SCAN+rVV10 its class is unchecked against measurements; in RPA+rSE its class is unchecked against measurements", "RPA+rSE": -0.97, "RPA": -0.84, "r²SCAN+rVV10": -0.96, "rev-vdW-DF2": -0.81, "RPBE-D3": -0.76, "HSE06-D3": -0.91, "ωB97M-V": -0.97}, {"member": "H2O", "note": "0.9 per nm²; O bonded to the surface's Hf at 2.41 Å, hydrogen-bonded; counted from a metastable form of the clean slab; the search also met a lower product of a reaction, at -1.62 eV in r²SCAN+rVV10; in r²SCAN+rVV10 its class is unchecked against measurements; in RPA+rSE its class is unchecked against measurements", "RPA+rSE": -0.88, "RPA": -0.72, "r²SCAN+rVV10": -0.89, "rev-vdW-DF2": -0.73, "RPBE-D3": -0.6, "HSE06-D3": -0.78, "ωB97M-V": -0.87}, {"member": "HF", "note": "0.9 per nm²; H partly bonded to the surface's Hf at 2.75 Å, hydrogen-bonded; counted from a metastable form of the clean slab; the search also met a lower product of a reaction, at -2.19 eV in r²SCAN+rVV10; in r²SCAN+rVV10 its class is unchecked against measurements; in RPA+rSE its class is unchecked against measurements", "RPA+rSE": -0.41, "RPA": -0.28, "r²SCAN+rVV10": -0.49, "rev-vdW-DF2": -0.4, "RPBE-D3": -0.39, "HSE06-D3": -0.42, "ωB97M-V": -0.38}], "agreement": {"margin": 0.05, "all methods": {"on_each_member's_sign": {"agree": 3, "disagree": 0}, "on_each_pair's_order": {"agree": 3, "disagree": 0}}, "RPA against RPA+rSE": {"on_each_member's_sign": {"agree": 3, "disagree": 0}, "on_each_pair's_order": {"agree": 3, "disagree": 0}, "mean_difference": 0.14, "mean_absolute_difference_as_percent_of_the_mean_size": 18.6, "mean_absolute_difference_in_changes_between_members_as_percent_of_their_mean_size": 5.4}, "r²SCAN+rVV10 against RPA+rSE": {"on_each_member's_sign": {"agree": 3, "disagree": 0}, "on_each_pair's_order": {"agree": 3, "disagree": 0}, "mean_difference": -0.0267, "mean_absolute_difference_as_percent_of_the_mean_size": 4.4, "mean_absolute_difference_in_changes_between_members_as_percent_of_their_mean_size": 16.1}, "rev-vdW-DF2 against RPA+rSE": {"on_each_member's_sign": {"agree": 3, "disagree": 0}, "on_each_pair's_order": {"agree": 3, "disagree": 0}, "mean_difference": 0.107, "mean_absolute_difference_as_percent_of_the_mean_size": 14.2, "mean_absolute_difference_in_changes_between_members_as_percent_of_their_mean_size": 26.8}, "RPBE-D3 against RPA+rSE": {"on_each_member's_sign": {"agree": 3, "disagree": 0}, "on_each_pair's_order": {"agree": 3, "disagree": 0}, "mean_difference": 0.17, "mean_absolute_difference_as_percent_of_the_mean_size": 22.6, "mean_absolute_difference_in_changes_between_members_as_percent_of_their_mean_size": 46.4}, "HSE06-D3 against RPA+rSE": {"on_each_member's_sign": {"agree": 3, "disagree": 0}, "on_each_pair's_order": {"agree": 3, "disagree": 0}, "mean_difference": 0.05, "mean_absolute_difference_as_percent_of_the_mean_size": 7.5, "mean_absolute_difference_in_changes_between_members_as_percent_of_their_mean_size": 19.6}, "ωB97M-V against RPA+rSE": {"on_each_member's_sign": {"agree": 3, "disagree": 0}, "on_each_pair's_order": {"agree": 3, "disagree": 0}, "mean_difference": 0.0133, "mean_absolute_difference_as_percent_of_the_mean_size": 1.8, "mean_absolute_difference_in_changes_between_members_as_percent_of_their_mean_size": 5.4}}}]}